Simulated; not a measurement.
{"title": "Ordered monolayers of R–OH (R = octyl) on bare tetragonal SrTiO₃(001), SrO-ended", "method": "Plane-wave PAW DFT in VASP 6.6.1, at 0 K with no vibrations. rev-vdW-DF2 relaxed the structures, and r²SCAN+rVV10, optB88-vdW and BEEF-vdW are single points on those. The three vdW-DFs use VASP's recommended PAW datasets at 500 eV, and r²SCAN+rVV10 harder ones at 600 eV. The single points have real-space projectors, a dipole correction and on a metal a finer mesh of k-points than the relaxations. Smearing is Gaussian, of 0.15 eV on a metal and otherwise 0.03, and energies are extrapolated to none. At each density, rigid molecules with extended chains were packed from random starts, the learned potential PET-MAD-S with D3 relaxed and varied the best of those, and DFT relaxed the lowest few. The free molecule is the lowest of up to four conformers, with its chain extended. A second search on the potential began from the lowest arrangements of the heads and their protons that it had found with ethyl tails. Where a layer seemed to lie too high it had a further start, which was built from a like layer with another tail or on a like face, or came from a longer search on the potential.", "known_errors": "This kind of calculation missed our marks against measured monolayers, each of which was compared at its measured density, or else at the one with the lowest energy per molecule. For 33 layers the change of work function was off by 0.5 to 0.6 eV (69 to 87%, by the functional), mostly too negative, which is about as poor as guessing one value. Only 8 of those were measured from a clean face, and there rev-vdW-DF2 was off by 0.4 eV (56%). The tilts of 22 were off by 23° (109%), mostly too large. The thicknesses of 13 were off by 18%, and the densities of 18 by 19%, both mostly too small. The energies are unchecked. A second, harder search of 55 random layers found a packing over 0.1 eV lower for 3 of them, by up to 0.3 eV (16%). It moved their changes of work function, which depend strongly on the packing, by about 0.14 eV (12%) on average, and by up to 1.6 eV. Finer k-points moved 16 layers' energies by at most 0.02 eV (0.3% on average). The layer is a perfect crystal with at most three molecules in its cell, on a flat face. So small a cell can space the heads unevenly, which overstates a layer's crowding. A real layer has disordered chains, domains and pinholes, and may rebuild the face, as thiolates do on Cu, Ag and Au by binding adatoms. The search started from the stated form of the head, with acidic protons free to move, so another form may be lower. No barrier to forming the layer, or to its falling apart, was calculated. The energies leave out the entropy that a gas loses on binding, and any solvent, so they don't by themselves say which density forms. ", "face": {"name": "bare tetragonal SrTiO₃(001), SrO-ended", "made": "The slab was cut from the bulk crystal, with 5 planes, of which the lowest 2 are held. Its back is bare and relaxed. It keeps the lattice constants of r²SCAN+rVV10, and was relaxed again in each layer's own cell.", "caveat": "This slab is the plain cut of the crystal's low-temperature form, and leaves out any reconstruction of the real face.", "known_error": "This slab is thin: with four more planes, one layer's change of work function grew by 0.29 eV (12%), and the energy moved by at most 0.05 eV (4%). "}, "molecule": {"formula": "C₈H₁₈O", "smiles": "OCCCCCCCC", "R": "octyl"}, "equation": "R–OH → RO* + H*", "notation": "* marks what is on the face, and a negative energy is downhill from the clean face and the gas. The H* is on one of the face's anions. A tilt is from the face's normal, and the thickness runs from the clean face's highest atom to each molecule's highest, both other than H, and is averaged over the cell's molecules. The change of work function is that of the vacuum level over the face, against that under the slab. It leaves out band bending.", "layers": [{"molecules_per_nm²": 4.95, "area_per_molecule_Å²": 20.2, "molecules_in_the_cell": 3, "k_points": "3×2", "energy_of_the_equation_per_molecule_eV": {"rev-vdW-DF2": -1.81, "r²SCAN+rVV10": -1.91, "optB88-vdW": -2.16, "BEEF-vdW": -1.5}, "energy_per_area_in_rev-vdW-DF2_eV_per_nm²": -9.0, "change_of_work_function_eV": {"rev-vdW-DF2": 1.86, "r²SCAN+rVV10": 2.08, "optB88-vdW": 1.89, "BEEF-vdW": 2.0}, "tilt_of_each_tail_degrees": [33, 32, 32], "thickness_Å": 10.4, "gauche_bonds_within_the_cell's_tails": 0, "each_molecule's_bonds_to_the_face_Å": ["O–Sr 2.41, O–Sr 2.60", "O–Sr 2.58, O–Sr 2.61", "O–Sr 2.46, O–Sr 2.68"], "packings_relaxed_with_the_potential": 469, "DFT's_other_packings_above_it_eV_per_molecule": [0.01, 0.02, 0.11]}, {"molecules_per_nm²": 3.3, "area_per_molecule_Å²": 30.3, "molecules_in_the_cell": 1, "k_points": "3×3", "energy_of_the_equation_per_molecule_eV": {"rev-vdW-DF2": -1.85, "r²SCAN+rVV10": -1.98, "optB88-vdW": -2.18, "BEEF-vdW": -1.6}, "energy_per_area_in_rev-vdW-DF2_eV_per_nm²": -6.1, "change_of_work_function_eV": {"rev-vdW-DF2": 1.33, "r²SCAN+rVV10": 1.51, "optB88-vdW": 1.36, "BEEF-vdW": 1.43}, "tilt_of_each_tail_degrees": [55], "thickness_Å": 7.6, "gauche_bonds_within_the_cell's_tails": 0, "each_molecule's_bonds_to_the_face_Å": ["O–Sr 2.50, O–Sr 2.63"], "packings_relaxed_with_the_potential": 197, "DFT's_other_packings_above_it_eV_per_molecule": [0.01, 0.01, 0.05]}], "between_the_densities": {"molecules_per_nm²_with_the_lowest_energy_per_molecule": {"rev-vdW-DF2": 3.3, "r²SCAN+rVV10": 3.3, "optB88-vdW": 3.3, "BEEF-vdW": 3.3}, "one_density_is_within_0.05_eV_of_the_lowest_in_every_method": true, "energy_of_each_added_molecule_eV": {"from 3.30 to 4.95 per nm²": {"rev-vdW-DF2": -1.7, "r²SCAN+rVV10": -1.8, "optB88-vdW": -2.1, "BEEF-vdW": -1.3}}, "note": "An added molecule's energy is a small difference between two layers, which magnifies their errors several times."}, "structure_of_one_layer": {"molecules_per_nm²": 4.95, "cell_Å": [[5.502, 0.0, 0.0], [0.0, 11.005, 0.0], [0.0, 0.0, 36.0]], "atoms_Å": ["Sr 2.75 0.00 1.19 held", "Sr 5.50 2.75 1.19 held", "O 5.50 0.00 1.00 held", "O 2.75 2.75 1.00 held", "Ti 2.75 2.75 2.92 held", "Ti 5.50 0.00 2.92 held", "O 1.31 1.44 2.95 held", "O 4.19 4.06 2.96 held", "O 4.06 1.31 2.96 held", "O 1.44 4.19 2.95 held", "Sr 5.50 2.79 4.97", "Sr 2.75 -0.01 4.93", "O 2.72 2.76 4.93", "O 0.04 -0.05 4.95", "Ti 5.49 -0.06 6.89", "Ti 2.74 2.70 6.84", "O 3.98 4.22 6.95", "O 1.48 1.23 6.86", "O 1.26 4.01 6.90", "O 4.23 1.54 6.84", "Sr 2.71 -0.06 8.84", "Sr 5.48 2.78 8.79", "O 5.21 0.28 8.90", "O 2.48 2.56 8.94", "Sr 2.75 5.50 1.19 held", "Sr 5.50 8.26 1.19 held", "O 5.50 5.50 1.00 held", "O 2.75 8.25 1.00 held", "Ti 2.75 8.26 2.92 held", "Ti 5.50 5.50 2.92 held", "O 1.31 6.94 2.95 held", "O 4.19 9.57 2.96 held", "O 4.06 6.82 2.96 held", "O 1.44 9.69 2.95 held", "Sr 5.54 8.22 4.98", "Sr 2.75 5.50 5.01", "O 2.67 8.27 4.99", "O 0.03 5.52 4.93", "Ti 5.53 5.48 7.02", "Ti 2.85 8.21 6.92", "O 3.92 9.83 6.82", "O 1.58 6.78 7.09", "O 1.18 9.50 7.18", "O 4.30 7.05 6.84", "Sr 2.82 5.29 9.01", "Sr 5.73 8.02 9.11", "O 5.42 5.49 8.84", "O 3.19 8.43 8.96", "O 2.03 6.90 10.62", "C 1.94 7.00 12.02", "C 2.98 7.94 12.64", "C 2.78 8.07 14.15", "C 3.70 9.09 14.83", "C 3.40 9.24 16.32", "C 4.28 10.26 17.04", "C 3.93 10.42 18.52", "C 4.81 11.43 19.24", "H 0.93 7.35 12.33", "H 2.05 5.99 12.49", "H 2.89 8.92 12.15", "H 3.99 7.55 12.42", "H 2.91 7.08 14.63", "H 1.73 8.36 14.35", "H 4.76 8.78 14.69", "H 3.60 10.07 14.33", "H 2.33 9.53 16.44", "H 3.49 8.25 16.82", "H 5.34 9.96 16.94", "H 4.19 11.24 16.53", "H 2.86 10.71 18.61", "H 4.00 9.43 19.02", "H 5.87 11.13 19.22", "H 4.75 12.42 18.75", "H 4.51 11.56 20.29", "O 1.04 10.02 10.57", "C 0.57 10.38 11.85", "C 1.37 11.50 12.51", "C 0.98 11.73 13.98", "C 1.83 12.77 14.70", "C 1.50 12.89 16.19", "C 2.38 13.90 16.94", "C 2.05 14.02 18.42", "C 2.94 15.02 19.16", "H -0.50 10.69 11.81", "H 0.59 9.50 12.53", "H 1.24 12.44 11.93", "H 2.45 11.25 12.45", "H 1.06 10.76 14.51", "H -0.08 12.02 14.04", "H 2.91 12.51 14.59", "H 1.71 13.75 14.21", "H 0.44 13.18 16.31", "H 1.60 11.90 16.67", "H 3.44 13.61 16.82", "H 2.29 14.89 16.46", "H 0.99 14.32 18.53", "H 2.13 13.03 18.90", "H 4.00 14.72 19.11", "H 2.86 16.03 18.71", "H 2.66 15.11 20.22", "O -1.51 3.50 10.62", "C -1.64 3.45 12.02", "C -0.67 4.40 12.72", "C -0.90 4.47 14.22", "C 0.01 5.47 14.94", "C -0.29 5.59 16.43", "C 0.60 6.60 17.15", "C 0.27 6.75 18.64", "C 1.17 7.76 19.35", "H -2.68 3.73 12.33", "H -1.48 2.42 12.41", "H -0.79 5.41 12.27", "H 0.36 4.09 12.49", "H -0.76 3.47 14.67", "H -1.95 4.75 14.42", "H 1.07 5.18 14.80", "H -0.09 6.47 14.46", "H -1.35 5.89 16.56", "H -0.19 4.60 16.91", "H 1.66 6.31 17.04", "H 0.51 7.59 16.66", "H -0.79 7.06 18.74", "H 0.34 5.77 19.13", "H 2.22 7.45 19.31", "H 1.10 8.75 18.87", "H 0.89 7.88 20.41", "H 2.78 7.95 9.77", "H 3.04 2.84 9.78", "H 5.72 -0.24 9.65"]}, "run_times": ["rev-vdW-DF2 relaxation of a molecule in VASP, with the learned potential PET-MAD-S choosing the steps, 2 runs (27 atoms): 233 to 370 s each on 32 vCPUs (AMD EPYC).", "single points of a molecule in VASP, in rev-vdW-DF2, optB88-vdW, BEEF-vdW (27 atoms): 374 s on 32 vCPUs (AMD EPYC).", "single points of a molecule in VASP, in r²SCAN+rVV10 (27 atoms): 314 s on 32 vCPUs (Intel Xeon).", "search over packings with the learned potential PET-MAD-S and D3, 6 runs (75 to 129 atoms): 500 to 1,203 s each on 32 vCPUs (AMD EPYC, Intel Xeon).", "rev-vdW-DF2 relaxation in VASP, with the learned potential PET-MAD-S choosing the steps, 8 runs (51 to 129 atoms): 232 to 1,111 s each on 32 vCPUs (AMD EPYC, Intel Xeon).", "rev-vdW-DF2 relaxation in VASP, with the learned potential PET-MAD-S choosing the steps, 5 runs (24 to 48 atoms): 347 to 1,246 s each on 16 vCPUs (AMD EPYC).", "single points in VASP, in rev-vdW-DF2, optB88-vdW, BEEF-vdW, 2 runs (51 to 129 atoms): 319 to 695 s each on 32 vCPUs (AMD EPYC).", "single points in VASP, in r²SCAN+rVV10, 4 runs (24 to 129 atoms): 366 to 1,447 s each on 32 vCPUs (AMD EPYC, Intel Xeon).", "single points in VASP, in rev-vdW-DF2, with spin, 2 runs (51 to 129 atoms): 256 to 727 s each on 32 vCPUs (AMD EPYC).", "single points in VASP, in rev-vdW-DF2, optB88-vdW, BEEF-vdW, 2 runs (24 to 48 atoms): 589 to 1,361 s each on 16 vCPUs (AMD EPYC).", "search over packings with the learned potential PET-MAD-S and D3, 6 runs (33 to 51 atoms): 133 to 341 s each on 16 vCPUs (AMD EPYC, Intel Xeon)."]}